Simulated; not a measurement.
{"series": "Competing phases: a (100) superlattice of rutile TiO₂ and another oxide, with 1 and 3 planes of cations in turn, stress-free", "what_changes": "that oxide", "about": "These values are gathered from the members' own records, and the series may have further members that aren't given here. A pair of members is compared in the methods that have both. The methods disagree on it if two put it in opposite orders, each by more than any stated margin, and it's otherwise too close to tell if one is within that margin. Signs are counted likewise. A percentage is null where the mean size is within the margin. Agreement between methods doesn't show that they're right.", "quantities": [{"quantity": "its energy over the compounds into which it could split, in meV per formula unit", "methods_and_checks": ["DFT in VASP at 0 K, in small ordered cells, from structures that the learned potential PET-MAD proposed. Each functional has its own relaxations, but for HSE06, which is on the r²SCAN+rVV10 structures. For such cells it has no check against measurements."], "members": [{"member": "GeO₂", "r²SCAN+rVV10": 12.1, "PBEsol": 3.5, "LDA": 5.0, "HSE06": 15.1}, {"member": "SnO₂", "r²SCAN+rVV10": 42.6, "PBEsol": 43.1, "LDA": 49.0, "HSE06": 41.2}], "agreement": {"margin": 1.5, "all methods": {"on_each_member's_sign": {"agree": 2, "disagree": 0}, "on_each_pair's_order": {"agree": 1, "disagree": 0}}, "PBEsol against r²SCAN+rVV10": {"on_each_member's_sign": {"agree": 2, "disagree": 0}, "on_each_pair's_order": {"agree": 1, "disagree": 0}, "mean_difference": -4.05, "mean_absolute_difference_as_percent_of_the_mean_size": 16.6, "mean_absolute_difference_in_changes_between_members_as_percent_of_their_mean_size": 29.8}, "LDA against r²SCAN+rVV10": {"on_each_member's_sign": {"agree": 2, "disagree": 0}, "on_each_pair's_order": {"agree": 1, "disagree": 0}, "mean_difference": -0.35, "mean_absolute_difference_as_percent_of_the_mean_size": 24.7, "mean_absolute_difference_in_changes_between_members_as_percent_of_their_mean_size": 44.3}, "HSE06 against r²SCAN+rVV10": {"on_each_member's_sign": {"agree": 2, "disagree": 0}, "on_each_pair's_order": {"agree": 1, "disagree": 0}, "mean_difference": 0.8, "mean_absolute_difference_as_percent_of_the_mean_size": 8.0, "mean_absolute_difference_in_changes_between_members_as_percent_of_their_mean_size": 14.4}}}]}